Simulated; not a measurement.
{"material": "C2/m Hf₂Te(001) on P6₃/mmc TlInS₂(10-10)", "family": "metals on semiconductors and insulators", "design": {"substrate": "TlInS2", "film": "Hf2Te", "fit": 1}, "method": "One abrupt interface between two stoichiometric slabs in vacuum, at 0 K, with the film strained to the substrate. Indices are on the axes of each space group's standard setting. Each crystal was relaxed beforehand in r²SCAN+rVV10 in VASP. The learned potential PET-MAD ranked its faces and endings, and with D3 chose the arrangement, and but for magnetic metals and some other magnets set the film's thinning and inner displacements and each slab's far face, which DFT holds as they are. r²SCAN+rVV10 in our DFT code (PAW, 480 eV, dipole correction) relaxed up to 6 Å on each side of the interface, and the same atoms of each slab alone, for up to three pairs of endings. The values are those of the pair with the highest work of separation less the cost of its two cuts, which is the potential's less what the bare slabs gain in DFT. Band edges are those of the unstrained bulk crystals in HSE06, plus any spin–orbit shift from r²SCAN in VASP, lined up by the atoms' potentials in each slab's middle, and followed to the interface along any field there.", "check_against_measurements": {"summary": "The barriers were compared with published measurements on 249 pairs, whatever face was measured and with a pair's two barriers related by its measured gap, and were 0.45 eV off for electrons and 0.53 for holes (root mean square), with the largest misses on wide gaps. Their differences between two substrates under one metal beat predicting none, though for electrons only narrowly without the gaps of over 5 eV, but those between two metals on one substrate didn't: they were 0.44 eV off against 0.38, though 70% of those measured at 0.2 eV or more had the right sign. The works were compared with those of 62 pairs, mostly from liquid drops on ceramics or glass and then raised by 28% (the median by which the solid metals' calculated surface energies exceed their liquids' measured surface tensions), and were 0.76 J/m² too high on average, most of all on nitrides, SiC and diamond, and their differences were worse than predicting none (1.04 against 0.54 J/m²). The dipole is unchecked. Where two metals' barriers were calculated to differ by 0.65 eV or more, the measured difference was typically a third of that, so a ranking of metals is the calculation's, and may not hold in real contacts. The 25 electron barriers that were calculated at 0.6 eV or less, with 1.5 eV or more for holes, were 0.5 eV too low on average. About a fifth of the library was added after this comparison: most of its magnets, ordered alloys and semimetals, every crystal of over 24 atoms, and those with Pr, Nd or a noble gas. Eleven electron barriers with those metals, seven of them Cr's, were then 0.77 eV off, or 0.43 without Cr on BN, which was 2.2 eV too low. Three more were stopped unfinished.", "properties": {"electron barrier": {"bar": "missed, with an error in a change of substrate of 0.63 eV, against a bar of 0.40 and 1.31 for predicting no change", "least_change_taken_as_resolved": "0.65 eV"}, "hole barrier": {"bar": "missed, with an error in a change of substrate of 0.80 eV, against a bar of 0.40 and 1.71 for predicting no change", "least_change_taken_as_resolved": "0.8 eV"}}, "failed": {"a barrier's change between two metals on one substrate": "an error of 0.44 eV, against a bar of 0.40 and 0.38 for predicting no change", "work of separation": "an error in a change of 1.04 J/m², against a bar of 0.45 and 0.54 for predicting no change"}}, "known_limit": "Against measurements of liquid metals on crystals with a gap, this method's works of separation did worse than predicting no change. They are those of ideal, clean faces, and can be many times the measured ones, above all on diamond, SiC and nitrides.", "warnings": ["Spin–orbit coupling may close or invert TlInS₂'s gap, which these edges don't allow for, so they may be out by a few tenths of an eV.", "Nothing tests how far the two crystals would react in time, or whether this interface could be grown. Other faces, endings or oxygen contents can give very different values."], "caution": "Some of these results are doubtful; see the notes after them.", "substrate": {"formula": "TlInS2", "space_group": "P6_3/mmc", "lattice_lengths_A": [3.842, 3.842, 14.867], "face": "(10-10)", "cells_in_the_ending": 1, "outer_planes_before_relaxing": "Tl, S₂ at 1.1 Å, In₂ at 2.2 Å", "on_the_relaxed_bare_face": "each element's outermost atom lies at a depth of 0.0 Å for Tl, 1.2 Å for S and 2.5 Å for In", "hse06_gap_eV": 0.78, "r2scan_rvv10_gap_without_spin_orbit_coupling_eV": 0.55, "spin_orbit_coupling_included": true, "bare_ionisation_energy_eV": 4.68, "bare_electron_affinity_eV": 3.9}, "film": {"formula": "Hf2Te", "space_group": "C2/m", "lattice_lengths_A": [15.157, 3.735, 10.036], "face": "(001)", "cells_in_the_ending": 1, "outer_planes_before_relaxing": "HfTe, Te at 0.7 Å, Hf at 2.2 Å, Hf at 2.6 Å", "on_the_relaxed_bare_face": "each element's outermost atom lies at a depth of 0.0 Å for Te and 0.3 Å for Hf", "note": "The lattice lengths are the unstrained crystal's, and the bare levels the strained film's.", "bare_work_function_eV": 3.46}, "fit": "2 cells of Hf₂Te(001) on 1 of TlInS₂(10-10), with [010] along [1-210], in 57.1 Å² and 104 atoms; the film is strained by +2.9% and −1.9% in the plane and −0.9% along its normal", "values": {"electron_barrier_eV": -0.25, "hole_barrier_eV": 1.04, "work_of_separation_J_per_m2": 0.98, "shortest_distance_across_A": 2.49, "interface_dipole_eV": -0.18}, "standard_errors": {"electron_barrier_eV": 0.25, "hole_barrier_eV": 0.25, "interface_dipole_eV": 0.25}, "definitions": {"electron_barrier_eV": "The substrate's conduction edge less the Fermi level.", "hole_barrier_eV": "The Fermi level less the substrate's valence edge.", "work_of_separation_J_per_m2": "The energy to part the interface into two relaxed slabs, with the film still strained.", "shortest_distance_across_A": "The shortest distance between an atom of the substrate and one of the film.", "interface_dipole_eV": "How far joining raises the film's levels against the substrate's, from where a common vacuum level puts them.", "standard_errors": "Rough allowances for tied endings, a field in a slab, charge in r²SCAN's bands or a semimetal's gap on the k-mesh. They aren't statistical, and leave out the method's own error."}, "search": ["the learned potential PET-MAD, with D3's dispersion, relaxed 30 placings of 2 pairs of endings, and has a work of separation of 0.94 J/m² for this one", "TlInS₂ ends, before relaxing and in one cell of its face, in Tl, S₂ at 1.1 Å, In₂ at 2.2 Å", "Hf₂Te ends, before relaxing and in one cell of its face, in HfTe, Te at 0.7 Å, Hf at 2.2 Å, Hf at 2.6 Å"], "other_endings": ["in the same DFT with TlInS₂ ending in S, In at 1.1 Å, TlS at 2.2 Å (the cut goes through a plane of TlS₂, and leaves it partly filled, with S), which ranks 0.30 J/m² behind: electron barrier −0.31 eV, hole barrier 1.09 eV, dipole −1.12 eV and work of separation 0.74 J/m², with a bare ionisation energy of 5.67 eV for TlInS₂ and Hf–S nearest across (its joined cell's furthest atom, of S, moved 1.10 Å; less sure, for charge in r²SCAN's own bands and a negative barrier)"], "bonding": "shortest distance across 2.49 Å (Hf–S, the film's atom first); contacts within 1.17 times their covalent radii and 0.7 Å of both atoms' shortest: Hf–S 5.3 per nm² at 2.49–2.64 Å, Hf–In 1.8 per nm² at 3.02 Å, Te–Tl 1.8 per nm² at 3.20 Å", "structure": {"cell_A": [[3.842, 0.0, 0.0], [0.0, 14.867, 0.0], [0.0, 0.0, 57.6]], "symbols": "Tl S S In In Tl S S Tl S S In In Tl S S Tl S S In In Tl S S Tl S S In In Tl S S Tl S S In In Tl S S Tl S S In In Tl S S Tl S S In In S S Tl Hf Te Te Hf Hf Hf Hf Hf Hf Te Te Hf Hf Te Te Hf Hf Hf Hf Hf Hf Te Te Hf Hf Te Te Hf Hf Hf Hf Hf Hf Te Te Hf Hf Te Te Hf Hf Hf Hf Hf Hf Te Te Hf", "substrate_atoms": 56, "positions_from_the_learned_potential_A": [[0.01, 11.16, 7.1], [1.93, 8.94, 8.35], [1.92, 13.36, 8.35], [0.0, 14.52, 9.65], [0.0, 7.78, 9.65], [1.92, 11.15, 10.62], [1.92, 6.17, 10.49], [1.92, 1.26, 10.49], [0.01, 3.72, 11.41], [0.0, 8.96, 11.88], [3.84, 13.34, 11.88], [1.92, 0.03, 12.86], [1.92, 7.41, 12.86], [3.84, 11.15, 13.95], [3.84, 5.99, 13.95], [3.84, 1.44, 13.95], [1.92, 3.72, 15.06], [1.92, 8.88, 15.06], [1.92, 13.42, 15.06], [3.84, 0.0, 16.17], [3.84, 7.43, 16.17], [1.92, 11.15, 17.28], [1.92, 5.99, 17.28], [1.92, 1.44, 17.28], [0.0, 3.72, 18.39], [0.0, 8.88, 18.39], [0.0, 13.42, 18.39], [1.92, 0.0, 19.5], [1.92, 7.43, 19.5], [3.84, 11.15, 20.61], [3.84, 5.99, 20.61], [3.84, 1.44, 20.61], [1.92, 3.72, 21.72], [1.92, 8.88, 21.72], [1.92, 13.42, 21.72], [3.84, 0.0, 22.83], [3.84, 7.43, 22.83], [1.92, 11.15, 23.94], [1.92, 5.99, 23.94], [1.92, 1.44, 23.94], [0.0, 3.72, 25.05], [0.0, 8.88, 25.05], [0.0, 13.42, 25.05], [1.92, 14.81, 26.17], [1.92, 7.47, 26.1], [3.84, 11.28, 27.2], [3.84, 6.1, 27.37], [0.0, 1.28, 27.44], [1.92, 3.4, 28.07], [1.92, 9.17, 28.2], [1.92, 13.27, 28.4], [0.0, 14.43, 29.67], [3.84, 7.82, 29.21], [1.91, 7.18, 30.86], [1.93, 1.64, 30.79], [0.01, 4.22, 30.65], [1.93, 14.65, 50.13], [0.01, 1.86, 50.5], [0.01, 12.51, 49.91], [1.93, 2.55, 48.26], [0.01, 0.1, 47.88], [1.93, 12.58, 47.6], [0.01, 2.7, 45.93], [1.93, 0.32, 45.64], [0.01, 12.69, 45.28], [1.93, 2.73, 43.69], [1.93, 13.39, 43.14], [0.01, 0.66, 43.08], [1.93, 14.52, 40.5], [0.01, 1.79, 40.44], [0.01, 12.45, 39.89], [1.93, 2.5, 38.3], [0.01, 0.0, 37.94], [1.93, 12.49, 37.65], [0.01, 2.55, 36.03], [1.93, 0.2, 35.66], [0.01, 12.7, 35.29], [1.93, 2.65, 33.84], [1.93, 13.54, 33.05], [0.01, 0.85, 32.35], [0.01, 7.21, 50.13], [1.93, 9.29, 50.5], [1.93, 5.08, 49.91], [0.01, 9.98, 48.26], [1.93, 7.54, 47.88], [0.01, 5.15, 47.6], [1.93, 10.13, 45.93], [0.01, 7.75, 45.64], [1.93, 5.25, 45.28], [0.01, 10.17, 43.69], [0.01, 5.96, 43.14], [1.93, 8.1, 43.08], [0.01, 7.08, 40.5], [1.93, 9.22, 40.44], [1.93, 5.02, 39.89], [0.01, 9.93, 38.3], [1.93, 7.44, 37.94], [0.01, 5.06, 37.65], [1.93, 10.06, 35.96], [0.01, 7.69, 35.73], [1.93, 5.21, 35.43], [0.01, 10.09, 33.65], [0.01, 5.84, 33.37], [1.93, 7.94, 33.24]], "relaxed_positions_A": [[0.01, 11.16, 7.1], [1.93, 8.94, 8.35], [1.92, 13.36, 8.35], [0.0, 14.52, 9.65], [0.0, 7.78, 9.65], [1.92, 11.15, 10.62], [1.92, 6.17, 10.49], [1.92, 1.26, 10.49], [0.01, 3.72, 11.41], [0.0, 8.96, 11.88], [3.84, 13.34, 11.88], [1.92, 0.03, 12.86], [1.92, 7.41, 12.86], [3.84, 11.15, 13.95], [3.84, 5.99, 13.95], [3.84, 1.44, 13.95], [1.92, 3.72, 15.06], [1.92, 8.88, 15.06], [1.92, 13.42, 15.06], [3.84, 0.0, 16.17], [3.84, 7.43, 16.17], [1.92, 11.15, 17.28], [1.92, 5.99, 17.28], [1.92, 1.44, 17.28], [0.0, 3.72, 18.39], [0.0, 8.88, 18.39], [0.0, 13.42, 18.39], [1.92, 0.0, 19.5], [1.92, 7.43, 19.5], [3.84, 11.15, 20.61], [3.84, 5.99, 20.61], [3.84, 1.44, 20.61], [1.92, 3.72, 21.72], [1.92, 8.88, 21.72], [1.92, 13.42, 21.72], [3.84, 0.0, 22.83], [3.84, 7.43, 22.83], [1.92, 11.15, 23.94], [1.92, 5.99, 23.94], [1.92, 1.44, 23.94], [0.0, 3.72, 25.05], [0.0, 8.88, 25.05], [0.0, 13.42, 25.05], [1.92, 14.81, 26.2], [1.92, 7.47, 26.12], [3.84, 11.27, 27.21], [3.84, 6.08, 27.35], [0.0, 1.29, 27.43], [1.92, 3.46, 28.09], [1.92, 9.16, 28.19], [1.92, 13.28, 28.41], [0.0, 14.45, 29.68], [3.84, 7.8, 29.23], [1.92, 7.15, 30.86], [1.92, 1.58, 30.77], [0.0, 4.05, 30.78], [1.92, 14.56, 50.14], [0.0, 1.77, 50.5], [0.0, 12.42, 49.92], [1.92, 2.46, 48.27], [0.0, 0.02, 47.89], [1.92, 12.5, 47.61], [0.0, 2.61, 45.94], [1.93, 0.23, 45.65], [0.0, 12.6, 45.29], [1.92, 2.65, 43.7], [1.92, 13.31, 43.15], [0.0, 0.58, 43.09], [1.93, 14.43, 40.51], [0.0, 1.7, 40.45], [0.0, 12.36, 39.9], [1.92, 2.41, 38.31], [0.0, -0.08, 37.95], [1.92, 12.41, 37.66], [0.0, 2.55, 36.0], [1.92, 0.24, 35.67], [0.0, 12.74, 35.33], [1.92, 2.65, 33.8], [1.92, 13.53, 33.08], [0.0, 0.84, 32.43], [0.0, 7.13, 50.14], [1.92, 9.2, 50.5], [1.92, 4.99, 49.92], [0.0, 9.9, 48.27], [1.92, 7.45, 47.89], [0.0, 5.07, 47.61], [1.93, 10.05, 45.94], [0.0, 7.66, 45.65], [1.92, 5.17, 45.29], [0.0, 10.08, 43.7], [0.0, 5.87, 43.15], [1.92, 8.01, 43.09], [0.0, 7.0, 40.51], [1.93, 9.14, 40.45], [1.92, 4.93, 39.9], [0.0, 9.85, 38.31], [1.92, 7.35, 37.95], [0.0, 4.97, 37.66], [1.92, 10.04, 35.95], [0.0, 7.76, 35.74], [1.92, 5.23, 35.48], [0.0, 10.13, 33.65], [0.0, 5.85, 33.42], [1.92, 7.98, 33.2]], "largest_force_eV_per_A": 0.072}, "notes_on_the_results": {"warnings": ["The Fermi level has reached r²SCAN's own conduction band, whose carriers hold it back, so the barriers are less sure. The edges are read just behind the relaxed atoms.", "A negative barrier's size isn't reliable, since the edges were corrected after the charge had settled, and the k-mesh misses the band's extremum. It means that there is little or no barrier, and that the other is about the gap."]}, "run_times": ["structure search with the learned potential PET-MAD and D3 (104 atoms): 128 s on 16 vCPUs (Intel Xeon).", "r²SCAN+rVV10 potentials and edges of a bulk crystal in our DFT code (8 atoms): 5 s on 16 vCPUs (AMD EPYC).", "HSE06 band edges of a bulk crystal in our DFT code (8 atoms): 12 s on 16 vCPUs (AMD EPYC).", "r²SCAN+rVV10 relaxation of a slab in our DFT code, 5 runs (48 to 104 atoms): 65 to 904 s each on 16 vCPUs (AMD EPYC, Intel Xeon).", "r²SCAN+rVV10 single point of a slab in our DFT code, 5 runs (48 to 104 atoms): 53 to 342 s each on 16 vCPUs (AMD EPYC, Intel Xeon)."]}